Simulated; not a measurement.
{"series": "The 180° wall on (010), with the tetragonal pattern kept and the polar layers in register, moving so that each oxygen stays within its own tetrahedron of cations, in Hf₀.₅Zr₀.₅O₂ (ordered, in planes that alternate along c), on its own relaxed lattice, with a defect at (0.25, 0.25, 0.25) of the non-polar parent's cell, in a supercell of 216 sites", "what_changes": "the defect", "about": "These values are gathered from the members' own records, and the series may have further members that aren't given here. A pair of members is compared in the methods that have both. The methods disagree on it if two put it in opposite orders, each by more than any stated margin, and it's otherwise too close to tell if one is within that margin. Signs are counted likewise. A percentage is null where the mean size is within the margin. Agreement between methods doesn't show that they're right.", "quantities": [{"quantity": "the defect's binding energy to the wall, in eV", "methods_and_checks": ["Plane-wave PAW DFT at 0 K in the DFT code. The structures are r²SCAN+rVV10's, and the other methods are single points on those, scaled to their own lattices. No measured binding energy was found. In cells of 1.5 to 2.25 times the area, those of 54 cases in wurtzites changed on average by 7% of their mean size (one more took another form), three in PbTiO₃ by 27% and nine in HfO₂ by 23%."], "members": [{"member": "N in place of O, with a charge of −1", "r²SCAN+rVV10": 0.004, "r²SCAN": 0.004, "PBEsol": 0.005, "LDA": 0.006, "HSE06": 0.004}, {"member": "a vacancy of O, neutral", "r²SCAN+rVV10": -0.002, "r²SCAN": -0.002, "PBEsol": -0.003, "LDA": -0.003, "HSE06": -0.002}, {"member": "a vacancy of O, with a charge of +2", "note": "From 3 of its places all or part of the flat wall leant or moved, as it relaxed or in the search for lower forms.", "r²SCAN+rVV10": 0.773, "r²SCAN": 0.694, "PBEsol": 0.737, "LDA": 0.856, "HSE06": 0.687}], "agreement": {"margin": 0.02, "all methods": {"on_each_member's_sign": {"agree": 1, "disagree": 0, "too_close_to_tell": 2}, "on_each_pair's_order": {"agree": 2, "disagree": 0, "too_close_to_tell": 1}}, "r²SCAN against r²SCAN+rVV10": {"on_each_member's_sign": {"agree": 1, "disagree": 0, "too_close_to_tell": 2}, "on_each_pair's_order": {"agree": 2, "disagree": 0, "too_close_to_tell": 1}, "mean_difference": -0.0263, "mean_absolute_difference_as_percent_of_the_mean_size": 10.1, "mean_absolute_difference_in_changes_between_members_as_percent_of_their_mean_size": 10.2}, "PBEsol against r²SCAN+rVV10": {"on_each_member's_sign": {"agree": 1, "disagree": 0, "too_close_to_tell": 2}, "on_each_pair's_order": {"agree": 2, "disagree": 0, "too_close_to_tell": 1}, "mean_difference": -0.012, "mean_absolute_difference_as_percent_of_the_mean_size": 4.9, "mean_absolute_difference_in_changes_between_members_as_percent_of_their_mean_size": 4.8}, "LDA against r²SCAN+rVV10": {"on_each_member's_sign": {"agree": 1, "disagree": 0, "too_close_to_tell": 2}, "on_each_pair's_order": {"agree": 2, "disagree": 0, "too_close_to_tell": 1}, "mean_difference": 0.028, "mean_absolute_difference_as_percent_of_the_mean_size": 11.0, "mean_absolute_difference_in_changes_between_members_as_percent_of_their_mean_size": 10.8}, "HSE06 against r²SCAN+rVV10": {"on_each_member's_sign": {"agree": 1, "disagree": 0, "too_close_to_tell": 2}, "on_each_pair's_order": {"agree": 2, "disagree": 0, "too_close_to_tell": 1}, "mean_difference": -0.0287, "mean_absolute_difference_as_percent_of_the_mean_size": 11.0, "mean_absolute_difference_in_changes_between_members_as_percent_of_their_mean_size": 11.1}}}, {"quantity": "the barrier of the step through the defect, as the mean of its two directions, less the clean wall's, in eV", "methods_and_checks": ["Plane-wave PAW DFT at 0 K in the DFT code. The structures are r²SCAN+rVV10's, and the other methods are single points on those, scaled to their own lattices. These barriers are for a periodic cell, and none has been checked against a measurement. In AlN eight defects' effects on one changed by 100% of their mean size, on average, in a cell of twice the area."], "members": [{"member": "N in place of O, with a charge of −1", "note": "The LDA's value may leave out a well halfway through the step.", "r²SCAN+rVV10": 0.082, "r²SCAN": 0.066, "PBEsol": 0.086, "LDA": 0.111, "HSE06": 0.072}, {"member": "a vacancy of O, neutral", "note": "The LDA's value may leave out a well halfway through the step.", "r²SCAN+rVV10": 0.003, "r²SCAN": -0.001, "PBEsol": 0.013, "LDA": 0.016, "HSE06": 0.003}], "agreement": {"margin": 0.02, "all methods": {"on_each_member's_sign": {"agree": 1, "disagree": 0, "too_close_to_tell": 1}, "on_each_pair's_order": {"agree": 1, "disagree": 0}}, "r²SCAN against r²SCAN+rVV10": {"on_each_member's_sign": {"agree": 1, "disagree": 0, "too_close_to_tell": 1}, "on_each_pair's_order": {"agree": 1, "disagree": 0}, "mean_difference": -0.01, "mean_absolute_difference_as_percent_of_the_mean_size": 23.5, "mean_absolute_difference_in_changes_between_members_as_percent_of_their_mean_size": 15.2}, "PBEsol against r²SCAN+rVV10": {"on_each_member's_sign": {"agree": 1, "disagree": 0, "too_close_to_tell": 1}, "on_each_pair's_order": {"agree": 1, "disagree": 0}, "mean_difference": 0.007, "mean_absolute_difference_as_percent_of_the_mean_size": 16.5, "mean_absolute_difference_in_changes_between_members_as_percent_of_their_mean_size": 7.6}, "LDA against r²SCAN+rVV10": {"on_each_member's_sign": {"agree": 1, "disagree": 0, "too_close_to_tell": 1}, "on_each_pair's_order": {"agree": 1, "disagree": 0}, "mean_difference": 0.021, "mean_absolute_difference_as_percent_of_the_mean_size": 49.4, "mean_absolute_difference_in_changes_between_members_as_percent_of_their_mean_size": 20.3}, "HSE06 against r²SCAN+rVV10": {"on_each_member's_sign": {"agree": 1, "disagree": 0, "too_close_to_tell": 1}, "on_each_pair's_order": {"agree": 1, "disagree": 0}, "mean_difference": -0.005, "mean_absolute_difference_as_percent_of_the_mean_size": 11.8, "mean_absolute_difference_in_changes_between_members_as_percent_of_their_mean_size": 12.7}}}, {"quantity": "the highest climb to pass the defect, in the harder direction, less the clean wall's barrier, in eV", "methods_and_checks": ["Plane-wave PAW DFT at 0 K in the DFT code. The structures are r²SCAN+rVV10's, and the other methods are single points on those, scaled to their own lattices. These barriers are for a periodic cell, and none has been checked against a measurement. In AlN eight defects' effects on one changed by 100% of their mean size, on average, in a cell of twice the area."], "members": [{"member": "N in place of O, with a charge of −1", "note": "The LDA's value may leave out a well halfway through the step.", "r²SCAN+rVV10": 0.218, "r²SCAN": 0.21, "PBEsol": 0.235, "LDA": 0.25, "HSE06": 0.229}, {"member": "a vacancy of O, neutral", "note": "The LDA's value may leave out a well halfway through the step.", "r²SCAN+rVV10": 0.093, "r²SCAN": 0.086, "PBEsol": 0.107, "LDA": 0.109, "HSE06": 0.09}, {"member": "a vacancy of O, with a charge of +2", "note": "From 3 of its places all or part of the flat wall leant or moved, as it relaxed or in the search for lower forms. The LDA's value may leave out a well halfway through the step.", "r²SCAN+rVV10": 0.844, "r²SCAN": 0.767, "PBEsol": 0.802, "LDA": 0.933, "HSE06": 0.739}], "agreement": {"margin": 0.02, "all methods": {"on_each_member's_sign": {"agree": 3, "disagree": 0}, "on_each_pair's_order": {"agree": 3, "disagree": 0}}, "r²SCAN against r²SCAN+rVV10": {"on_each_member's_sign": {"agree": 3, "disagree": 0}, "on_each_pair's_order": {"agree": 3, "disagree": 0}, "mean_difference": -0.0307, "mean_absolute_difference_as_percent_of_the_mean_size": 8.0, "mean_absolute_difference_in_changes_between_members_as_percent_of_their_mean_size": 9.3}, "PBEsol against r²SCAN+rVV10": {"on_each_member's_sign": {"agree": 3, "disagree": 0}, "on_each_pair's_order": {"agree": 3, "disagree": 0}, "mean_difference": -0.00367, "mean_absolute_difference_as_percent_of_the_mean_size": 6.3, "mean_absolute_difference_in_changes_between_members_as_percent_of_their_mean_size": 7.9}, "LDA against r²SCAN+rVV10": {"on_each_member's_sign": {"agree": 3, "disagree": 0}, "on_each_pair's_order": {"agree": 3, "disagree": 0}, "mean_difference": 0.0457, "mean_absolute_difference_as_percent_of_the_mean_size": 11.9, "mean_absolute_difference_in_changes_between_members_as_percent_of_their_mean_size": 9.7}, "HSE06 against r²SCAN+rVV10": {"on_each_member's_sign": {"agree": 3, "disagree": 0}, "on_each_pair's_order": {"agree": 3, "disagree": 0}, "mean_difference": -0.0323, "mean_absolute_difference_as_percent_of_the_mean_size": 10.3, "mean_absolute_difference_in_changes_between_members_as_percent_of_their_mean_size": 15.4}}}]}